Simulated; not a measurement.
{"reaction": "GeH2(NH2)2 + NH3 → GeH(NH2)3 + H2", "what": "Protolysis in the gas: the NH2 of NH3 takes the place of H on Ge, and that leaves with its H.", "about": "One reaction of two uncharged molecules in the gas. The first is a precursor for atomic layer or chemical vapour deposition, a fragment of one or the product of its earlier exchanges, and the other a co-reactant, etchant, by-product or radical that it may meet. Such reactions run where doses overlap, and are only analogues of those on a surface. The reaction was listed by rule, so the same pair may react faster in another way, and its molecules may never have been made. Each is taken as a monomer, though some, such as BH3 and many of Al's, dimerise. Formulas show which atoms are joined, and no multiple bonds.", "method": {"program": "PySCF 2.15.1, in Gaussian basis sets with density fitting. Elements beyond Kr have scalar-relativistic core potentials, and lighter ones no relativity.", "search": "The learned potential OrbMol-v2 searched each molecule's shapes, conformers and spins. It sought the path from random guesses with the bonds half made, and by drawing the free molecules together, and followed each saddle down on both sides. Isomers of one complex are taken to interconvert freely.", "structures": "The lowest few forms of each molecule and the lowest path's saddles were relaxed in ωB97X-D3(BJ), in def2-TZVP with def2-SVP on C and H. So were that path's intermediates, and the reactants' complex and the deepest one where the potential binds them by over 34 kJ/mol, in one whole spin. That functional also gave the harmonic vibrations (by finite differences), the dipoles, the Mayer bond orders and the Hirshfeld charges, whose free atoms are spherical, spin-restricted Hartree–Fock ones.", "energies": "Single points on those structures in def2-TZVPD, with no counterpoise correction. ωB97M-V is the main method, and each molecule has the spin that is lowest in it. Open shells are unrestricted, and so is a singlet saddle, pair's complex or molecule with a partly filled d shell, where ωB97X-D3(BJ) finds that lower. Those states were tested for stability only in that functional, from which the others start. The d⁰ molecules of Cr, Ru and Os were tested too, unless a doubt says otherwise, but are taken as open shells only where all four functionals prefer that by 8 kJ/mol or more, since exact exchange favours it. Other singlet molecules are restricted and untested. r²SCAN has no exact exchange, and usually puts barriers too low. Spin–orbit coupling is left out, but for the levels of free O, OH and halogen atoms, which are from separate first-order PBE0 runs in our DFT code.", "CCSD(T)": "On restricted Hartree–Fock orbitals with a frozen core, in def2-TZVPP, plus MP2's change on going to def2-QZVPP. It isn't extrapolated to a complete basis. Transition metals' outer s and p shells, and the d shells of Ga to Br and In to I, are correlated in these valence bases with no counterpoise correction, which overbinds their saddles and complexes (by up to 26 kJ/mol, or 39%, in a few tests in MP2).", "thermal_terms": "Ideal gases at 1 bar, of rigid rotors with unscaled harmonic vibrations, each in one conformer. The entropy of modes under about 100 cm⁻¹ is damped by Grimme's formula. All the methods share these terms.", "rates": "Transition-state theory from the free reactants over each saddle, with Eckart's tunnelling. That is in series with their meeting, as hard spheres 5 Å across, and with the products' parting, by detailed balance with such a meeting (or for a single product, with its falling apart at kT/h). They're forward rates, in the limit of high pressure, with any complex in a steady state. An error of 10 kJ/mol changes one eightfold at 300 °C. The shared entropies' error can be tenfold too, and isn't in the spread."}, "known_errors": ["Against measurements on small molecules, ωB97M-V missed three of our five marks. Its reaction enthalpies are off by 7 kJ/mol on average (8%) in 27 cases with no transition metal, which passed, and by 20 (24%) in 14 with one, which missed. Its 16 rates of abstraction are off threefold on average, which passed. Its 12 other rates are off twentyfold, and their changes between like cases by 106%, which missed. The worst are its only two of transition metals: Ti(NMe2)4 with NH3 is ten million times too slow, for no known reason, and Fe(CO)4 with H2, which changes spin, 20,000 times too fast. Its 20 activation energies are off by 7 kJ/mol (42%), which missed. In that order CCSD(T), which lacks that Ti case, is off by 6%, 16%, elevenfold, eightfold and 21%. Four more cases have no calculated rate. Nearly all the rates are of silanes and germanes, and none is of Mo, W, Ru, Rh or Ir, nor of an exchange between centres, a silylation, an addition to an oxo or a transfer of O.", "In 47 random cases with a rate, most of them small, a separate search from other random starts gave one over ten times higher in 1 (2%), by 300,000 times, and over ten times lower in 2.", "DFT refines only the potential's lowest saddle for a stage, unless that fails. "], "molecules": {"GeH2(NH2)2": {"spin": "singlet", "reacting_bonds": ["Ge–H 1.55 Å, order 0.93"], "charges_e": ["Ge +0.40"], "dipole_D": 0.62, "symmetry_number": 2}, "NH3": {"spin": "singlet", "reacting_bonds": ["H–N 1.01 Å, order 1.00"], "dipole_D": 1.7, "symmetry_number": 3}, "GeH(NH2)3": {"spin": "singlet", "reacting_bonds": ["Ge–N 1.83 Å, order 1.08"], "charges_e": ["Ge +0.47"], "dipole_D": 1.08, "symmetry_number": 1}, "H2": {"spin": "singlet", "reacting_bonds": ["H–H 0.76 Å, order 1.00"], "dipole_D": 0.0, "symmetry_number": 2}}, "reaction_enthalpy_at_298_K_kJ_mol": {"ωB97M-V": -14.1, "PW6B95-D3(BJ)": -12.3, "PBE0-D3(BJ)": -10.1, "r²SCAN-D4": -17.0, "CCSD(T)": -16.7, "range": "6.9 kJ/mol, 49% of their mean size", "signs": "agree"}, "of_which_zero_point_kJ_mol": -15.4, "reaction_entropy_at_298_K_J_mol_K": -30.2, "ωB97M-V_reaction_free_energy_at_1_bar_kJ_mol": {"100 °C": -3.0, "200 °C": -0.6, "300 °C": 1.3, "400 °C": 2.9}, "paths": [{"whole_spin": "singlet", "tries": 276, "path": "The lowest found. A lower one may exist.", "stages": [{"saddle_between": "the reactants' complex and the products' complex, by descents in DFT", "imaginary_mode_cm-1": "1329i", "enthalpy_over_the_free_reactants_at_298_K_kJ_mol": {"ωB97M-V": 158.0, "PW6B95-D3(BJ)": 158.9, "PBE0-D3(BJ)": 146.4, "r²SCAN-D4": 143.2, "CCSD(T)": 164.4, "range": "21.2 kJ/mol, 14% of their mean size", "signs": "agree"}, "of_which_zero_point_kJ_mol": -2.9, "entropy_at_298_K_J_mol_K": -161.3, "parting": ["Ge–H 2.07 Å, order 0.39", "H–N 1.20 Å, order 0.52"], "forming": ["Ge–N 1.97 Å, order 0.68", "H–H 1.18 Å, order 0.47"], "charge_on_the_first_reactants_atoms_e": -0.15, "structure_Å": "N 0.00 0.00 0.00; H 0.70 0.67 0.30; H -0.68 -0.19 0.72; Ge 0.61 -1.45 -0.92; H 1.87 -0.86 -1.63; H -1.21 -2.25 -0.34; N 1.23 -3.09 -0.41; H 2.22 -3.15 -0.21; H 0.67 -3.58 0.27; N -0.61 -1.73 -2.44; H -1.25 -2.11 -1.51; H -0.93 -0.89 -2.91; H -0.31 -2.43 -3.12"}]}], "rates": {"°C": [100, 200, 300, 400], "log10_rate_constant_cm3_per_molecule_and_s": {"ωB97M-V": [-36.3, -31.7, -28.6, -26.4], "PW6B95-D3(BJ)": [-36.5, -31.8, -28.7, -26.5], "PBE0-D3(BJ)": [-34.7, -30.4, -27.6, -25.5], "r²SCAN-D4": [-34.3, -30.1, -27.3, -25.3], "CCSD(T)": [-37.2, -32.4, -29.2, -26.9], "range": [2.9, 2.3, 1.9, 1.6]}, "ωB97M-V_log10_chance_per_collision": [-27.1, -22.5, -19.5, -17.3], "ωB97M-V_limited_at_300_°C_by": "a saddle", "ωB97M-V_tunnelling_factor_at_the_highest_saddle": [4.1, 2.2, 1.7, 1.4]}, "run_times": ["search over shapes, conformers and spins, with the learned potential OrbMol-v2, 4 runs (2 to 11 atoms): 12 to 38 s each on 4 vCPUs (AMD EPYC, Intel Xeon).", "ωB97X-D3(BJ) relaxations and vibrations, and single points in four functionals, in PySCF, 3 runs (2 to 9 atoms): 8 to 386 s each on 4 vCPUs (AMD EPYC, Intel Xeon).", "ωB97X-D3(BJ) relaxations and vibrations, and single points in four functionals, in PySCF (11 atoms): 459 s on 8 vCPUs (Intel Xeon).", "search for a reaction's path, with the learned potential OrbMol-v2, 2 runs (13 atoms): 277 to 654 s each on 16 vCPUs (AMD EPYC).", "ωB97X-D3(BJ) saddle search and vibrations, and single points in four functionals, in PySCF (13 atoms): 711 s on 8 vCPUs (AMD EPYC).", "CCSD(T) in a triple-zeta basis, and MP2 in that and a quadruple-zeta one, in PySCF (13 atoms): 1,021 s on 16 vCPUs (AMD EPYC).", "CCSD(T) in a triple-zeta basis, and MP2 in that and a quadruple-zeta one, in PySCF, 2 runs (9 to 11 atoms): 243 to 668 s each on 8 vCPUs (AMD EPYC, Intel Xeon).", "CCSD(T) in a triple-zeta basis, and MP2 in that and a quadruple-zeta one, in PySCF, 2 runs (2 to 4 atoms): 4 to 8 s each on 4 vCPUs (AMD EPYC)."]}